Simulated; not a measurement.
{"material": "Pnma BiF₃(101) on P4₂/mbc PdSe(110)", "family": "junctions of semiconductors and insulators", "design": {"substrate": "PdSe", "film": "BiF3", "fit": 1}, "method": "One abrupt interface between two stoichiometric slabs in vacuum, at 0 K, with the film strained to the substrate. Indices are on the axes of each space group's standard setting. Each crystal was relaxed beforehand in r²SCAN+rVV10 in VASP. The learned potential PET-MAD ranked its faces and endings, and with D3 chose the arrangement, and but for magnetic metals and some other magnets set the film's thinning and inner displacements and each slab's far face, which DFT holds as they are. r²SCAN+rVV10 in our DFT code (PAW, 480 eV, dipole correction) relaxed up to 6 Å on each side of the interface, and the same atoms of each slab alone, for up to three pairs of endings. The values are those of the pair with the highest work of separation less the cost of its two cuts, which is the potential's less what the bare slabs gain in DFT. That pair's bare substrate is then looked up in a table, made once beforehand, of the slabs that this library's calculations relaxed for the same cut of that face. The lowest in the same cell and on the same k-mesh is taken, unless one on another mesh, or in a smaller cell that tiles this one, is clearly lower. Any with more paired anions is passed over. The table's slab is run as it stands, in this cell and on this k-mesh, and here it's 0.23 J/m² lower than the search's own. So the work of separation, the substrate's bare levels and the dipole are that slab's. The bare film is the search's own, and may not be its lowest. The film is then joined to that slab again, as it is wherever under 0.5 J/m² of work is left. On that build the new cell ends 0.19 J/m² below the first, so it's reported, and its positions from the learned potential are that placing's. The single points of both bare slabs are then that build's too, as are the bulk runs that line the slabs up. HSE06's edges are from an earlier build, and keep the places that they have there against the middle of r²SCAN+rVV10's gap. Band edges are those of the unstrained bulk crystals in HSE06, plus any spin–orbit shift, lined up by the atoms' potentials in each slab's middle, and followed to the interface along any field there. The spin–orbit shifts of BiF₃ are HSE06's own, on that build. They're how far the whole zone's edges move, against the mean potential, when the coupling is turned on. The spin–orbit shifts of PdSe are from r²SCAN in VASP. A bare slab's levels follow its field only until a band edge reaches the Fermi level, but the dipole follows it all the way, as the joined cell's levels do.", "check_against_measurements": {"summary": "The valence offsets were compared with published measurements on 103 pairs, whatever face was measured, and the conduction offsets on 40, many of them derived from measured gaps. They were 0.91 and 0.93 eV off (root mean square). Half of the valence offsets were within 0.38 eV, but 19 missed by over 1 eV, and the worst by 3.9 eV. Sorted afterwards, those with a face that is said to be made neutral by a partly filled plane, or with a warning of a field, did no better than predicting no change, and those with a gap of over 6 eV were about 1.2 eV off. The work and the dipole are unchecked. About a fifth of the library was added after this comparison: most of its magnets, ordered alloys and semimetals, every crystal of over 24 atoms, and those with Pr, Nd or a noble gas.", "properties": {"valence offset": {"bar": "missed, with a mean error in a change of 0.92 eV, against a bar of 0.35 and 1.76 for predicting no change", "least_change_taken_as_resolved": "0.95 eV"}, "conduction offset": {"bar": "missed, with a mean error in a change of 0.70 eV, against a bar of 0.35 and 1.42 for predicting no change", "least_change_taken_as_resolved": "0.95 eV"}}}, "warnings": ["Only those faces of PdSe that have small cells were tried, so it may have one of lower energy.", "Nothing tests how far the two crystals would react in time, or whether this interface could be grown. Other faces, endings or oxygen contents can give very different values."], "caution": "Some of these results are doubtful; see the notes after them.", "substrate": {"formula": "PdSe", "space_group": "P4_2/mbc", "lattice_lengths_A": [11.649, 11.649, 7.026], "face": "(110)", "cells_in_the_ending": 1, "outer_planes_before_relaxing": "Se₄, Pd₂ at 1.3 Å, Pd₂ at 1.6 Å, Pd₂ at 2.0 Å", "on_the_relaxed_bare_face": "each element's outermost atom lies at a depth of 0.0 Å for Se and 1.3 Å for Pd", "hse06_gap_eV": 0.89, "r2scan_rvv10_gap_without_spin_orbit_coupling_eV": 0.36, "spin_orbit_coupling_included": true, "bare_ionisation_energy_eV": 6.23, "bare_electron_affinity_eV": 5.34}, "film": {"formula": "BiF3", "space_group": "Pnma", "lattice_lengths_A": [6.781, 7.146, 4.369], "face": "(101)", "cells_in_the_ending": 1, "outer_planes_before_relaxing": "F, F at 0.5 Å, BiF₂ at 1.2 Å, BiF₂ at 1.8 Å (the cut goes through a plane of F₂, and leaves it partly filled, with F)", "on_the_relaxed_bare_face": "each element's outermost atom lies at a depth of 0.0 Å for F and 1.3 Å for Bi", "note": "The lattice lengths are the unstrained crystal's, and the bare levels the strained film's.", "hse06_gap_eV": 5.42, "r2scan_rvv10_gap_without_spin_orbit_coupling_eV": 5.67, "spin_orbit_coupling_included": true, "bare_ionisation_energy_eV": 9.43, "bare_electron_affinity_eV": 4.01}, "fit": "2 cells of BiF₃(101) on 1 of PdSe(110), with [010] along [001], in 115.7 Å² and 304 atoms; the film is strained by +2.1% and −1.7% in the plane and −0.2% along its normal", "values": {"valence_offset_eV": -2.73, "conduction_offset_eV": 1.8, "work_of_separation_J_per_m2": 0.17, "shortest_distance_across_A": 3.03, "interface_dipole_eV": 0.39, "alignment": "straddling (type I), with the lower conduction edge in PdSe and the higher valence edge in PdSe"}, "standard_errors": {}, "definitions": {"valence_offset_eV": "The film's valence edge less the substrate's.", "conduction_offset_eV": "The film's conduction edge less the substrate's.", "work_of_separation_J_per_m2": "The energy to part the interface into two relaxed slabs, with the film still strained.", "shortest_distance_across_A": "The shortest distance between an atom of the substrate and one of the film.", "interface_dipole_eV": "How far joining raises the film's levels against the substrate's, from where a common vacuum level puts them."}, "search": ["the learned potential PET-MAD, with D3's dispersion, relaxed 32 placings, and has a work of separation of 0.19 J/m² for the first joined cell, against its own bare slabs", "PdSe ends, before relaxing and in one cell of its face, in Se₄, Pd₂ at 1.3 Å, Pd₂ at 1.6 Å, Pd₂ at 2.0 Å", "BiF₃ ends, before relaxing and in one cell of its face, in F, F at 0.5 Å, BiF₂ at 1.2 Å, BiF₂ at 1.8 Å (the cut goes through a plane of F₂, and leaves it partly filled, with F)"], "other_endings": [], "bonding": "shortest distance across 3.03 Å (F–Se, the film's atom first); contacts within 1.17 times their covalent radii and 0.7 Å of both atoms' shortest: none", "structure": {"cell_A": [[7.026, 0.0, 0.0], [0.0, 16.474, 0.0], [0.0, 0.0, 60.48]], "symbols": "Se Se Se Se Pd Pd Pd Pd Pd Pd Pd Pd Se Se Se Se Se Se Pd Pd Pd Pd Pd Pd Se Se Se Se Pd Pd Se Se Se Se Se Se Pd Pd Pd Pd Pd Pd Pd Pd Se Se Se Se Se Se Se Se Pd Pd Pd Pd Pd Pd Pd Pd Se Se Se Se Se Se Pd Pd Pd Pd Pd Pd Se Se Se Se Pd Pd Se Se Se Se Se Se Pd Pd Pd Pd Pd Pd Pd Pd Se Se Se Se Se Se Se Se Pd Pd Pd Pd Pd Pd Pd Pd Se Se Se Se Se Se Pd Pd Pd Pd Pd Pd Se Se Se Se Pd Pd Se Se Se Se Se Se Pd Pd Pd Pd Pd Pd Pd Pd Se Se Se Se F F F F Bi F F Bi Bi F F Bi F F F F F F F F Bi F F Bi Bi F F Bi F F F F F F F F Bi F F Bi Bi F F Bi F F F F F F F F Bi F F Bi Bi F F Bi F F F F F F F F Bi F F Bi Bi F F Bi F F F F F F F F Bi F F Bi Bi F F Bi F F F F F F F F Bi F F Bi Bi F F Bi F F F F F F F F Bi F F Bi Bi F F Bi F F F F F F F F Bi F F Bi Bi F F Bi F F F F F F F F Bi F F Bi Bi F F Bi F F F F", "substrate_atoms": 144, "positions_from_the_learned_potential_A": [[5.35, 5.36, 7.08], [1.64, 5.36, 7.08], [1.83, 2.92, 7.06], [5.17, 2.92, 7.06], [3.49, 6.33, 8.41], [7.01, 1.94, 8.39], [3.5, 3.44, 8.8], [7.01, 4.82, 8.81], [7.0, 9.51, 10.05], [3.51, 15.45, 10.27], [1.29, 12.09, 10.16], [5.65, 12.08, 10.14], [1.89, 7.66, 9.92], [5.1, 7.66, 9.92], [1.6, 0.62, 9.94], [5.42, 0.61, 9.94], [5.25, 4.12, 10.32], [1.75, 4.12, 10.32], [0.0, 15.51, 10.9], [3.5, 9.2, 10.93], [1.77, 6.02, 11.81], [5.26, 2.23, 11.82], [1.75, 2.23, 11.82], [5.24, 6.02, 11.81], [1.79, 10.62, 11.89], [5.24, 14.0, 11.6], [1.79, 14.01, 11.6], [5.23, 10.61, 11.89], [7.02, 9.28, 12.76], [3.51, 15.28, 12.92], [1.76, 4.12, 13.4], [5.27, 4.12, 13.4], [5.09, 0.55, 13.56], [1.93, 0.55, 13.56], [5.44, 7.68, 13.56], [1.58, 7.68, 13.56], [5.27, 12.36, 13.67], [1.76, 12.36, 13.67], [0.0, 15.78, 14.49], [3.51, 8.94, 14.49], [3.51, 4.85, 14.89], [0.0, 3.38, 14.89], [3.51, 1.44, 15.23], [0.0, 6.8, 15.23], [5.44, 14.11, 15.37], [1.58, 14.11, 15.37], [1.93, 10.6, 15.37], [5.09, 10.6, 15.37], [1.58, 2.36, 16.48], [5.44, 2.36, 16.48], [5.09, 5.87, 16.48], [1.93, 5.87, 16.48], [3.51, 15.03, 16.63], [0.0, 9.68, 16.63], [3.51, 11.62, 16.97], [0.0, 13.09, 16.97], [0.0, 0.7, 17.37], [3.51, 7.54, 17.37], [1.76, 4.12, 18.19], [5.27, 4.12, 18.19], [1.93, 15.92, 18.29], [5.09, 15.92, 18.29], [1.58, 8.79, 18.29], [5.44, 8.79, 18.29], [5.27, 12.36, 18.46], [1.76, 12.36, 18.46], [0.0, 7.2, 19.31], [3.51, 1.04, 19.31], [1.76, 14.21, 20.05], [5.27, 10.5, 20.05], [1.76, 10.5, 20.05], [5.27, 14.21, 20.05], [1.76, 2.53, 20.05], [5.27, 5.71, 20.05], [1.76, 5.71, 20.05], [5.27, 2.53, 20.05], [0.0, 1.04, 20.78], [3.51, 7.2, 20.78], [1.76, 12.36, 21.64], [5.27, 12.36, 21.64], [5.09, 8.79, 21.8], [1.93, 8.79, 21.8], [5.44, 15.92, 21.8], [1.58, 15.92, 21.8], [5.27, 4.12, 21.9], [1.76, 4.12, 21.9], [0.0, 7.54, 22.72], [3.51, 0.7, 22.72], [3.51, 13.09, 23.13], [0.0, 11.62, 23.13], [3.51, 9.68, 23.47], [0.0, 15.03, 23.47], [5.44, 5.87, 23.61], [1.58, 5.87, 23.61], [1.93, 2.36, 23.61], [5.09, 2.36, 23.61], [1.58, 10.6, 24.72], [5.44, 10.6, 24.72], [5.09, 14.11, 24.72], [1.93, 14.11, 24.72], [3.51, 6.8, 24.86], [0.0, 1.44, 24.86], [3.51, 3.38, 25.2], [0.0, 4.85, 25.2], [0.0, 8.94, 25.61], [3.51, 15.78, 25.61], [1.76, 12.36, 26.42], [5.27, 12.36, 26.42], [1.93, 7.68, 26.53], [5.09, 7.68, 26.53], [1.58, 0.55, 26.53], [5.44, 0.55, 26.53], [5.27, 4.12, 26.69], [1.76, 4.12, 26.69], [0.0, 15.54, 27.54], [3.51, 9.17, 27.54], [1.77, 5.99, 28.29], [5.29, 2.25, 28.29], [1.74, 2.25, 28.29], [5.26, 5.99, 28.29], [1.8, 10.73, 28.32], [5.32, 13.98, 28.32], [1.71, 13.98, 28.32], [5.22, 10.73, 28.32], [0.0, 9.38, 29.28], [3.52, 15.33, 29.28], [1.76, 4.12, 29.87], [5.27, 4.12, 29.87], [5.14, 0.54, 30.05], [1.9, 0.55, 30.05], [5.41, 7.69, 30.05], [1.63, 7.69, 30.05], [3.51, 12.34, 29.01], [0.0, 12.38, 29.01], [0.0, 0.92, 31.61], [3.52, 7.32, 31.61], [3.52, 4.58, 31.52], [0.0, 3.66, 31.52], [3.52, 1.68, 31.52], [0.0, 6.56, 31.52], [1.58, 2.26, 32.9], [5.46, 2.26, 32.9], [5.09, 5.97, 32.9], [1.94, 5.97, 32.9], [5.3, 3.78, 53.42], [5.32, 16.46, 52.88], [0.48, 1.71, 52.63], [3.11, 1.73, 52.61], [5.31, 5.75, 52.13], [0.51, 6.49, 51.88], [3.09, 6.49, 51.88], [5.31, 1.96, 51.96], [1.79, 0.5, 51.34], [6.64, 4.16, 51.2], [3.99, 4.17, 51.2], [1.79, 4.93, 50.67], [6.63, 0.53, 50.46], [4.0, 0.52, 50.46], [1.8, 2.33, 50.0], [5.31, 6.22, 49.96], [1.79, 15.01, 49.45], [5.32, 2.47, 49.15], [0.54, 4.38, 48.75], [3.06, 4.38, 48.76], [5.31, 0.25, 48.55], [0.53, 0.74, 48.01], [3.07, 0.74, 48.01], [5.31, 4.58, 48.01], [1.79, 2.72, 47.57], [6.59, 6.59, 47.55], [4.04, 6.58, 47.55], [1.8, 15.42, 47.06], [6.59, 2.93, 46.84], [4.03, 2.94, 46.84], [1.79, 4.79, 46.25], [5.32, 0.49, 46.17], [1.8, 0.99, 45.74], [5.31, 4.93, 45.66], [0.51, 15.02, 45.08], [3.09, 15.02, 45.07], [5.31, 2.53, 44.84], [0.52, 3.13, 44.36], [3.08, 3.13, 44.36], [5.32, 15.22, 44.34], [1.79, 5.14, 43.91], [6.59, 0.77, 43.89], [4.04, 0.76, 43.89], [1.8, 1.37, 43.4], [6.59, 5.35, 43.17], [4.03, 5.36, 43.18], [1.79, 15.45, 42.59], [5.32, 2.91, 42.5], [1.8, 3.41, 42.07], [5.31, 15.58, 42.0], [0.51, 0.96, 41.41], [3.09, 0.96, 41.4], [5.31, 4.95, 41.17], [0.52, 5.55, 40.7], [3.08, 5.55, 40.69], [5.32, 1.16, 40.67], [1.8, 15.76, 40.26], [6.58, 3.15, 40.23], [4.04, 3.16, 40.25], [1.8, 3.63, 39.7], [6.57, 15.99, 39.48], [4.05, 15.98, 39.49], [1.8, 1.42, 39.09], [5.31, 5.37, 38.8], [1.8, 5.93, 38.27], [5.31, 1.57, 38.24], [0.46, 3.37, 37.8], [3.13, 3.38, 37.8], [5.3, 15.44, 37.57], [0.47, 16.2, 37.03], [3.12, 16.21, 37.03], [5.31, 3.36, 36.92], [1.79, 1.92, 36.29], [6.6, 5.66, 36.39], [4.02, 5.66, 36.39], [1.8, 6.39, 36.11], [6.62, 2.14, 35.66], [3.99, 2.15, 35.66], [1.8, 3.89, 35.39], [1.8, 0.16, 34.84], [5.3, 12.01, 53.42], [5.32, 8.22, 52.88], [0.48, 9.95, 52.63], [3.11, 9.97, 52.61], [5.31, 13.99, 52.13], [0.51, 14.72, 51.88], [3.09, 14.72, 51.88], [5.31, 10.2, 51.96], [1.79, 8.74, 51.34], [6.64, 12.4, 51.2], [3.99, 12.4, 51.2], [1.79, 13.16, 50.67], [6.63, 8.76, 50.46], [4.0, 8.76, 50.46], [1.8, 10.56, 50.0], [5.31, 14.46, 49.96], [1.79, 6.77, 49.45], [5.32, 10.71, 49.15], [0.54, 12.62, 48.75], [3.06, 12.62, 48.76], [5.31, 8.48, 48.55], [0.53, 8.97, 48.01], [3.07, 8.97, 48.01], [5.31, 12.82, 48.01], [1.79, 10.96, 47.57], [6.59, 14.83, 47.55], [4.04, 14.82, 47.55], [1.8, 7.19, 47.06], [6.59, 11.17, 46.84], [4.03, 11.18, 46.84], [1.79, 13.03, 46.25], [5.32, 8.73, 46.17], [1.8, 9.23, 45.74], [5.31, 13.17, 45.66], [0.51, 6.78, 45.08], [3.09, 6.78, 45.07], [5.31, 10.77, 44.84], [0.52, 11.37, 44.36], [3.08, 11.37, 44.36], [5.32, 6.98, 44.34], [1.79, 13.37, 43.91], [6.59, 9.01, 43.89], [4.04, 9.0, 43.89], [1.8, 9.6, 43.4], [6.59, 13.58, 43.17], [4.03, 13.59, 43.18], [1.79, 7.21, 42.59], [5.32, 11.14, 42.5], [1.8, 11.64, 42.07], [5.31, 7.35, 42.0], [0.51, 9.2, 41.41], [3.09, 9.2, 41.4], [5.31, 13.18, 41.17], [0.52, 13.78, 40.7], [3.08, 13.79, 40.69], [5.32, 9.4, 40.67], [1.8, 7.52, 40.26], [6.58, 11.38, 40.24], [4.04, 11.39, 40.24], [1.8, 11.86, 39.7], [6.57, 7.75, 39.49], [4.06, 7.75, 39.48], [1.8, 9.66, 39.08], [5.32, 13.61, 38.8], [1.79, 14.16, 38.27], [5.32, 9.81, 38.25], [0.47, 11.62, 37.8], [3.13, 11.62, 37.8], [5.31, 7.21, 37.57], [0.47, 7.97, 37.03], [3.13, 7.96, 37.03], [5.31, 11.6, 36.93], [1.8, 10.16, 36.29], [6.6, 13.89, 36.39], [4.02, 13.89, 36.39], [1.8, 14.62, 36.12], [6.63, 10.38, 35.66], [4.0, 10.38, 35.67], [1.8, 12.13, 35.39], [1.8, 8.4, 34.84]], "relaxed_positions_A": [[5.35, 5.36, 7.08], [1.64, 5.36, 7.08], [1.83, 2.92, 7.06], [5.17, 2.92, 7.06], [3.49, 6.33, 8.41], [7.01, 1.94, 8.39], [3.5, 3.44, 8.8], [7.01, 4.82, 8.81], [7.0, 9.51, 10.05], [3.51, 15.45, 10.27], [1.29, 12.09, 10.16], [5.65, 12.08, 10.14], [1.89, 7.66, 9.92], [5.1, 7.66, 9.92], [1.6, 0.62, 9.94], [5.42, 0.61, 9.94], [5.25, 4.12, 10.32], [1.75, 4.12, 10.32], [0.0, 15.51, 10.9], [3.5, 9.2, 10.93], [1.77, 6.02, 11.81], [5.26, 2.23, 11.82], [1.75, 2.23, 11.82], [5.24, 6.02, 11.81], [1.79, 10.62, 11.89], [5.24, 14.0, 11.6], [1.79, 14.01, 11.6], [5.23, 10.61, 11.89], [7.02, 9.28, 12.76], [3.51, 15.28, 12.92], [1.76, 4.12, 13.4], [5.27, 4.12, 13.4], [5.09, 0.55, 13.56], [1.93, 0.55, 13.56], [5.44, 7.68, 13.56], [1.58, 7.68, 13.56], [5.27, 12.36, 13.67], [1.76, 12.36, 13.67], [0.0, 15.78, 14.49], [3.51, 8.94, 14.49], [3.51, 4.85, 14.89], [0.0, 3.38, 14.89], [3.51, 1.44, 15.23], [0.0, 6.8, 15.23], [5.44, 14.11, 15.37], [1.58, 14.11, 15.37], [1.93, 10.6, 15.37], [5.09, 10.6, 15.37], [1.58, 2.36, 16.48], [5.44, 2.36, 16.48], [5.09, 5.87, 16.48], [1.93, 5.87, 16.48], [3.51, 15.03, 16.63], [0.0, 9.68, 16.63], [3.51, 11.62, 16.97], [0.0, 13.09, 16.97], [0.0, 0.7, 17.37], [3.51, 7.54, 17.37], [1.76, 4.12, 18.19], [5.27, 4.12, 18.19], [1.93, 15.92, 18.29], [5.09, 15.92, 18.29], [1.58, 8.79, 18.29], [5.44, 8.79, 18.29], [5.27, 12.36, 18.46], [1.76, 12.36, 18.46], [0.0, 7.2, 19.31], [3.51, 1.04, 19.31], [1.76, 14.21, 20.05], [5.27, 10.5, 20.05], [1.76, 10.5, 20.05], [5.27, 14.21, 20.05], [1.76, 2.53, 20.05], [5.27, 5.71, 20.05], [1.76, 5.71, 20.05], [5.27, 2.53, 20.05], [0.0, 1.04, 20.78], [3.51, 7.2, 20.78], [1.76, 12.36, 21.64], [5.27, 12.36, 21.64], [5.09, 8.79, 21.8], [1.93, 8.79, 21.8], [5.44, 15.92, 21.8], [1.58, 15.92, 21.8], [5.27, 4.12, 21.9], [1.76, 4.12, 21.9], [0.0, 7.54, 22.72], [3.51, 0.7, 22.72], [3.51, 13.09, 23.13], [0.0, 11.62, 23.13], [3.51, 9.68, 23.47], [0.0, 15.03, 23.47], [5.44, 5.87, 23.61], [1.58, 5.87, 23.61], [1.93, 2.36, 23.61], [5.09, 2.36, 23.61], [1.58, 10.6, 24.72], [5.44, 10.6, 24.72], [5.09, 14.11, 24.72], [1.93, 14.11, 24.72], [3.51, 6.8, 24.86], [0.0, 1.44, 24.86], [3.51, 3.38, 25.2], [0.0, 4.85, 25.2], [0.0, 8.94, 25.61], [3.51, 15.78, 25.61], [1.76, 12.36, 26.42], [5.27, 12.36, 26.42], [1.93, 7.68, 26.53], [5.09, 7.68, 26.53], [1.58, 0.55, 26.53], [5.44, 0.55, 26.53], [5.27, 4.12, 26.69], [1.76, 4.12, 26.69], [-0.0, 15.55, 27.56], [3.51, 9.17, 27.55], [1.77, 5.99, 28.29], [5.27, 2.25, 28.29], [1.75, 2.25, 28.29], [5.25, 5.99, 28.29], [1.8, 10.73, 28.32], [5.32, 13.97, 28.32], [1.71, 13.98, 28.32], [5.22, 10.73, 28.32], [-0.0, 9.38, 29.28], [3.52, 15.32, 29.28], [1.76, 4.12, 29.87], [5.27, 4.13, 29.87], [5.13, 0.54, 30.05], [1.89, 0.52, 30.03], [5.39, 7.7, 30.06], [1.62, 7.69, 30.06], [3.51, 12.34, 29.04], [0.0, 12.37, 29.03], [0.01, 0.89, 31.6], [3.5, 7.34, 31.64], [3.52, 4.59, 31.52], [-0.0, 3.67, 31.52], [3.51, 1.69, 31.5], [-0.02, 6.6, 31.54], [1.57, 2.28, 32.86], [5.45, 2.24, 32.85], [5.08, 5.99, 32.93], [1.93, 5.94, 32.87], [5.3, 3.77, 53.38], [5.32, 16.45, 52.84], [0.48, 1.71, 52.59], [3.11, 1.72, 52.57], [5.32, 5.74, 52.09], [0.52, 6.48, 51.84], [3.1, 6.48, 51.85], [5.31, 1.95, 51.93], [1.8, 0.5, 51.31], [6.64, 4.16, 51.17], [3.99, 4.16, 51.16], [1.8, 4.92, 50.63], [6.63, 0.52, 50.42], [4.0, 0.51, 50.42], [1.81, 2.32, 49.97], [5.32, 6.21, 49.93], [1.8, 15.0, 49.41], [5.33, 2.46, 49.11], [0.55, 4.37, 48.71], [3.06, 4.37, 48.72], [5.32, 0.24, 48.51], [0.54, 0.73, 47.97], [3.08, 0.73, 47.97], [5.31, 4.57, 47.98], [1.8, 2.71, 47.53], [6.59, 6.58, 47.51], [4.04, 6.57, 47.52], [1.81, 15.41, 47.02], [6.59, 2.92, 46.8], [4.03, 2.93, 46.8], [1.79, 4.79, 46.21], [5.32, 0.48, 46.13], [1.81, 0.98, 45.7], [5.31, 4.92, 45.62], [0.52, 15.01, 45.04], [3.09, 15.01, 45.03], [5.31, 2.52, 44.8], [0.52, 3.12, 44.32], [3.08, 3.12, 44.32], [5.32, 15.21, 44.3], [1.8, 5.13, 43.87], [6.59, 0.76, 43.85], [4.04, 0.75, 43.85], [1.81, 1.36, 43.36], [6.59, 5.34, 43.14], [4.03, 5.35, 43.14], [1.79, 15.44, 42.55], [5.32, 2.9, 42.46], [1.81, 3.4, 42.03], [5.31, 15.57, 41.96], [0.52, 0.95, 41.37], [3.09, 0.96, 41.36], [5.31, 4.94, 41.13], [0.52, 5.54, 40.66], [3.08, 5.54, 40.66], [5.32, 1.16, 40.63], [1.8, 15.74, 40.22], [6.58, 3.15, 40.2], [4.05, 3.15, 40.2], [1.8, 3.63, 39.67], [6.58, 15.99, 39.45], [4.06, 15.98, 39.44], [1.8, 1.42, 39.02], [5.33, 5.35, 38.75], [1.79, 5.89, 38.25], [5.3, 1.58, 38.21], [0.48, 3.33, 37.76], [3.13, 3.33, 37.76], [5.32, 15.44, 37.54], [0.5, 16.22, 37.01], [3.14, 16.23, 37.01], [5.31, 3.39, 36.91], [1.8, 1.9, 36.29], [6.6, 5.63, 36.34], [4.0, 5.61, 36.38], [1.81, 6.34, 36.08], [6.63, 2.12, 35.67], [3.98, 2.2, 35.59], [1.78, 3.98, 35.49], [1.83, -0.02, 34.81], [5.3, 12.01, 53.38], [5.32, 8.21, 52.84], [0.48, 9.94, 52.59], [3.11, 9.96, 52.57], [5.32, 13.98, 52.09], [0.52, 14.72, 51.84], [3.1, 14.71, 51.85], [5.31, 10.19, 51.93], [1.8, 8.73, 51.31], [6.64, 12.39, 51.17], [3.99, 12.39, 51.16], [1.8, 13.16, 50.63], [6.63, 8.75, 50.42], [4.0, 8.75, 50.42], [1.81, 10.55, 49.97], [5.32, 14.45, 49.93], [1.8, 6.77, 49.41], [5.33, 10.7, 49.11], [0.55, 12.61, 48.71], [3.06, 12.61, 48.72], [5.32, 8.48, 48.51], [0.54, 8.96, 47.97], [3.08, 8.96, 47.97], [5.31, 12.81, 47.98], [1.8, 10.95, 47.53], [6.59, 14.82, 47.51], [4.04, 14.81, 47.52], [1.81, 7.18, 47.02], [6.59, 11.16, 46.8], [4.03, 11.17, 46.8], [1.79, 13.02, 46.21], [5.32, 8.72, 46.13], [1.81, 9.22, 45.7], [5.31, 13.16, 45.62], [0.52, 6.77, 45.04], [3.09, 6.78, 45.03], [5.31, 10.76, 44.8], [0.52, 11.36, 44.32], [3.08, 11.36, 44.32], [5.32, 6.98, 44.3], [1.8, 13.36, 43.87], [6.59, 9.0, 43.85], [4.04, 8.99, 43.85], [1.81, 9.59, 43.36], [6.59, 13.57, 43.14], [4.03, 13.58, 43.14], [1.79, 7.2, 42.55], [5.32, 11.13, 42.46], [1.81, 11.64, 42.03], [5.31, 7.34, 41.96], [0.52, 9.19, 41.37], [3.09, 9.19, 41.36], [5.31, 13.17, 41.13], [0.52, 13.77, 40.66], [3.08, 13.78, 40.66], [5.32, 9.39, 40.63], [1.8, 7.52, 40.22], [6.58, 11.38, 40.21], [4.05, 11.38, 40.21], [1.8, 11.86, 39.65], [6.57, 7.74, 39.43], [4.05, 7.74, 39.43], [1.8, 9.66, 39.07], [5.33, 13.61, 38.76], [1.81, 14.18, 38.28], [5.31, 9.81, 38.21], [0.46, 11.67, 37.78], [3.15, 11.66, 37.78], [5.32, 7.21, 37.53], [0.46, 7.97, 36.97], [3.16, 7.97, 36.95], [5.31, 11.61, 36.9], [1.8, 10.14, 36.25], [6.61, 13.91, 36.35], [4.04, 13.91, 36.36], [1.81, 14.59, 36.1], [6.63, 10.39, 35.63], [4.0, 10.38, 35.64], [1.8, 12.08, 35.29], [1.79, 8.55, 34.75]], "largest_force_eV_per_A": 0.114}, "notes_on_the_results": {"warnings": ["Alone, the slab of PdSe has states deep in its gap, as a face that isn't fully reconstructed does. Its bare levels, the dipole and the work may therefore be far from a real surface's, and so may the line-up where the crystals hardly bond.", "BiF₃'s bare levels, and so the dipole, are those of its partly filled plane, and may be far from a real surface's. So may the line-up, where the crystals hardly bond.", "The joined cell has next to no gap in r²SCAN, so the offsets depend on how the states there are filled.", "The joined cell has rearranged, moving an atom of Pd in PdSe by 2.1 Å, and another search could end elsewhere.", "Alone, the slab of PdSe has rearranged, moving an atom of Pd by 2.1 Å, much as in the joined cell. Its bare levels are that slab's, and the work is measured against it.", "The comparison with measurements had each search's own bare slabs and joined cell, so it doesn't test a work that is found this way.", "The comparison with measurements had no search of the whole zone, and took every spin–orbit shift from r²SCAN, so it doesn't test how the edges of BiF₃ are found here."]}, "run_times": ["structure search with the learned potential PET-MAD and D3 (304 atoms): 946 s on 16 vCPUs (AMD EPYC).", "r²SCAN+rVV10 potentials and edges of a bulk crystal in our DFT code, 2 runs (16 to 48 atoms): 6 to 15 s each on 16 vCPUs (AMD EPYC).", "HSE06 band edges of a bulk crystal in our DFT code (48 atoms): 32 s on 60 vCPUs (AMD EPYC).", "HSE06 band edges of a bulk crystal in our DFT code (16 atoms): 12 s on 16 vCPUs (Intel Xeon).", "r²SCAN+rVV10 relaxation of a slab in our DFT code, 4 runs (144 to 304 atoms): 385 to 3,928 s each on 16 vCPUs (Intel Xeon).", "r²SCAN+rVV10 single point of a slab in our DFT code (304 atoms): 836 s on 60 vCPUs (Intel Xeon).", "r²SCAN+rVV10 single point of a slab in our DFT code, 2 runs (144 to 160 atoms): 320 to 371 s each on 16 vCPUs (Intel Xeon).", "r²SCAN+rVV10 single point of the table's slab in our DFT code (144 atoms): 312 s on 16 vCPUs (AMD EPYC).", "r²SCAN+rVV10 single point of a slab in our DFT code, 2 runs (304 atoms): 360 to 1,115 s each on 60 vCPUs (Intel Xeon).", "r²SCAN+rVV10 single point of a slab in our DFT code, 2 runs (144 to 160 atoms): 145 to 394 s each on 16 vCPUs (AMD EPYC, Intel Xeon).", "potentials and band edges of a bulk crystal in our DFT code, in r²SCAN+rVV10, 2 runs (16 to 48 atoms): 9 to 49 s each on 16 vCPUs (Intel Xeon).", "search of a film's placings with the learned potential PET-MAD and D3 (304 atoms): 192 s on 16 vCPUs (Intel Xeon).", "r²SCAN+rVV10 relaxation of a slab in our DFT code (304 atoms): 1,420 s on 32 vCPUs (Intel Xeon).", "HSE06 band edges of PdSe, at listed points and over the zone, in our DFT code (48 atoms): 74 s on 16 vCPUs (AMD EPYC).", "HSE06 band edges of BiF₃, at listed points and over the zone, in our DFT code (16 atoms): 13 s on 16 vCPUs (AMD EPYC).", "HSE06 band edges of BiF₃ over the zone, without and with spin–orbit coupling, each started from r²SCAN, in our DFT code (16 atoms): 72 s on 16 vCPUs (Intel Xeon)."]}